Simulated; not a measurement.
{"solid": "V4Zn5", "about": "A crystal that was calculated as a possible film or rival in conductors' atomic layer deposition. It may be unstable, or no solid at these temperatures. It was relaxed from a database's structure, with no shaking. No other forms were searched, so this needn't be the lowest or the usual one.", "method": "Plane-wave PAW DFT, with no Hubbard U or spin–orbit coupling. rev-vdW-DF2 made the structures, and the other functionals are single points on those. Each energy had a search for lower electronic states, and is extrapolated to no smearing. optB88-vdW is close kin to rev-vdW-DF2, so their agreement shows little, and RPBE has no dispersion, which leaves layered and molecular crystals strained or unbound. Every functional's thermal terms come from rev-vdW-DF2's harmonic phonons (by phonopy), at a fixed volume, with no electronic, magnetic or configurational entropy. Melting, sublimation and other changes of phase are ignored.", "lab_check": "This sort of solid hasn't been checked against measurements here.", "formation_in_eV_an_atom": {"from": "solid V and solid Zn", "static_energy": {"rev-vdW-DF2": -0.05, "r²SCAN+rVV10": -0.088, "optB88-vdW": -0.049, "RPBE": -0.044}, "agreement_on_that": "The methods agree on the sign, and range over 0.04 eV an atom, or 76% of their mean.", "enthalpy_at_298_K": {"rev-vdW-DF2": -0.049, "r²SCAN+rVV10": -0.086, "optB88-vdW": -0.047, "RPBE": -0.042}, "free_energy_at_200_°C": {"rev-vdW-DF2": -0.019, "r²SCAN+rVV10": -0.056, "optB88-vdW": -0.017, "RPBE": -0.013}, "free_energy_at_300_°C": {"rev-vdW-DF2": -0.013, "r²SCAN+rVV10": -0.05, "optB88-vdW": -0.011, "RPBE": -0.006}, "free_energy_at_400_°C": {"rev-vdW-DF2": -0.006, "r²SCAN+rVV10": -0.044, "optB88-vdW": -0.005, "RPBE": 0.0}}, "in_rev-vdW-DF2": {"space_group": "I4/mmm (139)", "volume_in_Å³_an_atom": 13.75, "shortest_distances_in_Å": {"V–V": 2.515, "V–Zn": 2.67, "Zn–Zn": 2.557}, "structure": {"cell": {"a_Å": 3.178, "b_Å": 6.44, "c_Å": 6.44, "alpha": 93.49, "beta": 104.283, "gamma": 75.717}, "fractional_positions": "V 0.3438 0.6562 0.3438; V 0.0000 0.3438 0.3438; V 0.0000 0.6562 0.6562; V 0.6562 0.3438 0.6562; Zn 0.0000 0.0000 0.0000; Zn 0.3302 0.0000 0.6605; Zn 0.6698 0.6605 0.0000; Zn 0.3302 0.3395 0.0000; Zn 0.6698 0.0000 0.3395"}, "phonons": {"atoms_in_the_supercell": 45, "highest_in_cm⁻¹_with_no_LO–TO_splitting": 317, "zero_point_energy_in_eV_an_atom": 0.033, "entropy_at_298_K_in_J/K_a_mole_of_formula_units": 285.1}}, "moments_in_μB": {"r²SCAN+rVV10": {"largest_on_an_atom": 0.7, "net_a_formula_unit": 0.0}}, "doubts": ["Only collinear magnetic orders that fit this cell were searched."], "run_times": ["rev-vdW-DF2 relaxation of a crystal (9 atoms): 59 s on 16 vCPUs (Intel Xeon).", "rev-vdW-DF2 single point, with a search for lower electronic states (9 atoms): 40 s on 16 vCPUs (AMD EPYC).", "r²SCAN+rVV10 single point, with a search for lower electronic states (9 atoms): 732 s on 16 vCPUs (Intel Xeon).", "optB88-vdW single point, with a search for lower electronic states (9 atoms): 66 s on 16 vCPUs (AMD EPYC).", "RPBE single point, with a search for lower electronic states (9 atoms): 196 s on 16 vCPUs (Intel Xeon).", "rev-vdW-DF2 forces for phonopy's finite displacements, in the DFT code (45 atoms): 224 s on 16 vCPUs (Intel Xeon)."]}